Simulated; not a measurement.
{"formula": "Gd2Pd2O5", "space_group": "P4_2/m", "property": "magnetic ground state among collinear orders", "method": {"name": "r²SCAN", "program": "dft", "known_error": "On compounds whose moments are Gd's in our tests, it told rightly whether a magnet has a net moment or is an antiferromagnet in 74 of 88, and gave a net moment to 14 of the 68 antiferromagnets. Its competing phases and elements may have used any of our builds. Put on one zero, their energies agreed within 0.13 meV per atom in nine of ten, but about one magnetic run in fifty ended in another state."}, "notes": ["The moments are spins alone, and a site's is that within a sphere whose radius is about 0.4 of its atom's shortest bond.", "The gap in r²SCAN is typically 20 to 30% too narrow, by our tests."], "caution": "Some of these results are doubtful; see the notes after them.", "structure": {"cell": {"a": 6.472, "c": 5.507}, "sites": [["Gd", "4j", 0.1046, 0.2583, 0], ["Pd", "4j", 0.4043, 0.6997, 0], ["O", "2e", 0, 0, 0.25], ["O", "8k", 0.1919, 0.6029, 0.2417]], "relaxed_in": "r²SCAN", "starting_structure": "a guess, made by putting other elements into another crystal's structure, and relaxing or resizing it with learned potentials"}, "values": {"magnetic_order": "antiferromagnetic", "kind_of_order_is_decided_in_this_method": true, "net_moment_μB_per_formula_unit": 0.0, "site_moments_μB": {"Gd": [6.85, -6.85]}, "list_of_orders": [{"order": "spins opposed in none of the Gd–Gd pairs at 3.41 Å, all at 3.61 Å, half at 3.75 Å, half at 5.06 Å and none at 5.51 Å", "energy_meV_per_magnetic_atom": -2.3}, {"order": "spins opposed in none of the Gd–Gd pairs at 3.41 Å, all at 3.61 Å, half at 3.75 Å, half at 5.06 Å and all at 5.51 Å", "energy_meV_per_magnetic_atom": -2.3}, {"order": "the ground state's order (spins opposed in none of the Gd–Gd pairs at 3.41 Å, none at 3.61 Å, all at 3.75 Å, all at 5.06 Å and none at 5.51 Å)", "energy_meV_per_magnetic_atom": -2.2}, {"order": "spins opposed in all of the Gd–Gd pairs at 3.41 Å, all at 3.61 Å, half at 3.75 Å, half at 5.06 Å and none at 5.51 Å", "energy_meV_per_magnetic_atom": -2.1}, {"order": "parallel spins", "energy_meV_per_magnetic_atom": 0}]}, "ground_state": {"method": "r²SCAN", "program": "dft", "energy_above_hull_meV_per_atom": 0}, "notes_on_the_results": {"notes": ["By their coarse meshes of k-points, the list's energies can be several meV off.", "Spins are parallel out to 3.61 Å, and opposed in all of the Gd–Gd pairs at 3.75 Å and in all at 5.06 Å. The spins form alternating (001) layers, 2.8 Å apart. The pairs that O bridges at over 140° are Gd–O–Gd at 5.06 Å (174°), all opposed.", "This is the lowest state found from 11 collinear starts. The list's distances and energies, per Gd, are from rougher runs with fewer k-points, on the structure relaxed from parallel spins. With the full k-points, and relaxed only where that promised a gain, this state lies 2.2 meV per Gd below parallel spins. Relaxing this order promised next to no gain, so its structure is the one to which the parallel start relaxed. The list leaves out further states, from −2.1 up."]}}